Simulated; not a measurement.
{"formula": "NiPt4Al", "space_group": "Cmmm", "property": "Bader charges", "method": {"name": "r²SCAN, with Bader's analysis of the density", "program": "our DFT code", "known_error": "In our tests on over 100 crystals, our DFT code's and VASP's mean charges of an element differed by 0.01 e in the median, and by about 0.3 e at most, in perchlorates, where our DFT code's match a calculation with all the electrons."}, "notes": ["A Bader charge is not an oxidation state: in a salt it's usually smaller, and in an alloy it also counts how the atoms share the space.", "Our own script averages the atoms' charges, and gives any maximum of the density on a bond between two like atoms of a non-metal or metalloid to those atoms.", "Electrons between the atoms, as in an electride, count as an atom's unless the density has a maximum there.", "The values leave out spin–orbit coupling.", "The remaining notes are on the crystal's structure and ground state.", "r²SCAN can give a metal moments that are too large, or that the real one lacks, and can choose the wrong order."], "values": {"mean_charges_e": {"Ni": 0.34, "Pt": -0.65, "Al": 2.25}, "mean_basin_volumes_Å3": {"Ni": 10.1, "Pt": 17.6, "Al": 4.5}}, "structure": {"cell": {"a": 3.903, "b": 11.191, "c": 3.886}, "sites": [["Ni", "2a", 0, 0, 0], ["Pt", "4i", 0, 0.343, 0], ["Pt", "4j", 0, 0.1544, 0.5], ["Al", "2c", 0.5, 0, 0.5]], "relaxed_in": "r²SCAN", "starting_structure": "a guess, made by putting other elements into another crystal's structure, and relaxing or resizing it with learned potentials"}, "ground_state": {"method": "r²SCAN", "program": "our DFT code", "energy_above_hull_meV_per_atom": 0, "magnetic_order": "ferromagnetic"}, "run_times": {"this_property": ["Our DFT code, r²SCAN single point with Bader charges (6 atoms, 1,280 k-points, spin-polarised): 33 s on 16 vCPUs (AMD EPYC)."]}}